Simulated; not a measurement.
{"material": "Fm-3m LaMg₃(100) on P2₁3 RuSi(100)", "family": "metals on semiconductors and insulators", "design": {"substrate": "RuSi", "film": "LaMg3", "fit": 1}, "method": "One abrupt interface between two stoichiometric slabs in vacuum, at 0 K, with the film strained to the substrate. Indices are on the axes of each space group's standard setting. Each crystal was relaxed beforehand in r²SCAN+rVV10 in VASP. The learned potential PET-MAD ranked its faces and endings, and with D3 chose the arrangement, and but for magnetic metals and some other magnets set the film's thinning and inner displacements and each slab's far face, which DFT holds as they are. r²SCAN+rVV10 in our DFT code (PAW, 480 eV, dipole correction) relaxed up to 6 Å on each side of the interface, and the same atoms of each slab alone, for up to three pairs of endings. The values are those of the pair with the highest work of separation less the cost of its two cuts, which is the potential's less what the bare slabs gain in DFT. Band edges are those of the unstrained bulk crystals in HSE06, plus any spin–orbit shift from r²SCAN in VASP, lined up by the atoms' potentials in each slab's middle, and followed to the interface along any field there.", "check_against_measurements": {"summary": "The barriers were compared with published measurements on 249 pairs, whatever face was measured and with a pair's two barriers related by its measured gap, and were 0.45 eV off for electrons and 0.53 for holes (root mean square), with the largest misses on wide gaps. Their differences between two substrates under one metal beat predicting none, though for electrons only narrowly without the gaps of over 5 eV, but those between two metals on one substrate didn't: they were 0.44 eV off against 0.38, though 70% of those measured at 0.2 eV or more had the right sign. The works were compared with those of 62 pairs, mostly from liquid drops on ceramics or glass and then raised by 28% (the median by which the solid metals' calculated surface energies exceed their liquids' measured surface tensions), and were 0.76 J/m² too high on average, most of all on nitrides, SiC and diamond, and their differences were worse than predicting none (1.04 against 0.54 J/m²). The dipole is unchecked. Where two metals' barriers were calculated to differ by 0.65 eV or more, the measured difference was typically a third of that, so a ranking of metals is the calculation's, and may not hold in real contacts. The 25 electron barriers that were calculated at 0.6 eV or less, with 1.5 eV or more for holes, were 0.5 eV too low on average. About a fifth of the library was added after this comparison: most of its magnets, ordered alloys and semimetals, every crystal of over 24 atoms, and those with Pr, Nd or a noble gas. Eleven electron barriers with those metals, seven of them Cr's, were then 0.77 eV off, or 0.43 without Cr on BN, which was 2.2 eV too low. Three more were stopped unfinished.", "properties": {"electron barrier": {"bar": "missed, with an error in a change of substrate of 0.63 eV, against a bar of 0.40 and 1.31 for predicting no change", "least_change_taken_as_resolved": "0.65 eV"}, "hole barrier": {"bar": "missed, with an error in a change of substrate of 0.80 eV, against a bar of 0.40 and 1.71 for predicting no change", "least_change_taken_as_resolved": "0.8 eV"}}, "failed": {"a barrier's change between two metals on one substrate": "an error of 0.44 eV, against a bar of 0.40 and 0.38 for predicting no change", "work of separation": "an error in a change of 1.04 J/m², against a bar of 0.45 and 0.54 for predicting no change"}}, "known_limit": "Against measurements of liquid metals on crystals with a gap, this method's works of separation did worse than predicting no change. They are those of ideal, clean faces, and can be many times the measured ones, above all on diamond, SiC and nitrides.", "warnings": ["Nothing tests how far the two crystals would react in time, or whether this interface could be grown. Other faces, endings or oxygen contents can give very different values."], "caution": "Some of these results are doubtful; see the notes after them.", "substrate": {"formula": "RuSi", "space_group": "P2_13", "lattice_lengths_A": [4.701, 4.701, 4.701], "face": "(100)", "cells_in_the_ending": 1, "outer_planes_before_relaxing": "RuSi, RuSi at 1.1 Å, RuSi at 2.4 Å", "on_the_relaxed_bare_face": "each element's outermost atom lies at a depth of 0.0 Å for Ru and 0.1 Å for Si", "hse06_gap_eV": 0.7, "r2scan_rvv10_gap_without_spin_orbit_coupling_eV": 0.3, "spin_orbit_coupling_included": true, "bare_ionisation_energy_eV": 4.97, "bare_electron_affinity_eV": 4.27}, "film": {"formula": "LaMg3", "space_group": "Fm-3m", "lattice_lengths_A": [7.47, 7.47, 7.47], "face": "(100)", "cells_in_the_ending": 1, "outer_planes_before_relaxing": "LaMg, Mg₂ at 1.9 Å", "on_the_relaxed_bare_face": "each element's outermost atom lies at a depth of 0.0 Å for La and 0.2 Å for Mg", "note": "The lattice lengths are the unstrained crystal's, and the bare levels the strained film's.", "bare_work_function_eV": 3.2}, "fit": "4 cells of LaMg₃(100) on 5 of RuSi(100), with [01-1] along [012], in 110.5 Å² and 264 atoms; the film is strained by −0.5% and −0.5% in the plane and +0.6% along its normal", "values": {"electron_barrier_eV": 0.43, "hole_barrier_eV": 0.26, "work_of_separation_J_per_m2": 2.74, "shortest_distance_across_A": 2.42, "interface_dipole_eV": -1.5}, "standard_errors": {"work_of_separation_J_per_m2": 0.03, "electron_barrier_eV": 0.2, "hole_barrier_eV": 0.2, "interface_dipole_eV": 0.22, "shortest_distance_across_A": 0.04}, "definitions": {"electron_barrier_eV": "The substrate's conduction edge less the Fermi level.", "hole_barrier_eV": "The Fermi level less the substrate's valence edge.", "work_of_separation_J_per_m2": "The energy to part the interface into two relaxed slabs, with the film still strained.", "shortest_distance_across_A": "The shortest distance between an atom of the substrate and one of the film.", "interface_dipole_eV": "How far joining raises the film's levels against the substrate's, from where a common vacuum level puts them.", "standard_errors": "Rough allowances for tied endings, a field in a slab, charge in r²SCAN's bands or a semimetal's gap on the k-mesh. They aren't statistical, and leave out the method's own error."}, "search": ["the learned potential PET-MAD, with D3's dispersion, relaxed 32 placings of 2 pairs of endings, and has a work of separation of 3.06 J/m² for this one", "RuSi ends, before relaxing and in one cell of its face, in RuSi, RuSi at 1.1 Å, RuSi at 2.4 Å", "LaMg₃ ends, before relaxing and in one cell of its face, in LaMg, Mg₂ at 1.9 Å"], "other_endings": ["in the same DFT with LaMg₃ ending in Mg₂, LaMg at 1.9 Å, which ranks 0.06 J/m² behind: electron barrier 0.43 eV, hole barrier 0.27 eV, dipole −1.31 eV and work of separation 2.68 J/m², with a bare work function of 3.38 eV for LaMg₃ and Mg–Si nearest across (its joined cell's furthest atom, of Mg, moved 2.22 Å; less sure, for charge in r²SCAN's own bands, states deep in a bare slab's gap, a rearranged joined cell and a slab that may have changed form)", "another pair of endings ties with the first, in this ranking or in the potential's alone, so its values could have come first"], "bonding": "shortest distance across 2.42 Å (La–Ru, the film's atom first); contacts within 1.17 times their covalent radii and 0.7 Å of both atoms' shortest: La–Ru 5.4 per nm² at 2.42–3.23 Å, Mg–Si 4.5 per nm² at 2.63–2.90 Å, Mg–Ru 8.1 per nm² at 2.64–3.18 Å, La–Si 7.2 per nm² at 2.79–3.52 Å", "structure": {"cell_A": [[4.701, 9.402, 0.0], [-9.402, 4.701, 0.0], [0.0, 0.0, 50.4]], "symbols": "Ru Si Si Ru Ru Si Si Ru Ru Si Si Ru Ru Si Si Ru Ru Si Si Ru Ru Si Si Ru Ru Si Si Ru Ru Si Si Ru Ru Si Si Ru Ru Si Si Ru Ru Si Si Ru Ru Si Si Ru Ru Si Si Ru Ru Si Si Ru Ru Si Si Ru Ru Si Si Ru Ru Si Si Ru Ru Si Si Ru Ru Si Si Ru Ru Si Si Ru Ru Si Si Ru Ru Si Si Ru Ru Si Si Ru Ru Si Si Ru Ru Si Si Ru Ru Si Si Ru Ru Si Si Ru Ru Si Si Ru Ru Si Si Ru Ru Si Si Ru Ru Si Si Ru Ru Si Si Ru Ru Si Si Ru Ru Si Si Ru Ru Si Si Ru Ru Si Si Ru Ru Si Si Ru Ru Si Si Ru Ru Si Si Ru Ru Si Si Ru Ru Si Si Ru Ru Si Si Ru Ru Si Si Ru Ru Si Si Ru Ru Si Si Ru Ru Si Si Ru Ru Si Si Ru Ru Si Si Ru Ru Si Si Ru Ru Si Si Ru Mg Mg La Mg Mg Mg La Mg Mg Mg La Mg Mg Mg La Mg Mg Mg La Mg Mg Mg La Mg Mg Mg La Mg Mg Mg La Mg Mg Mg La Mg Mg Mg La Mg Mg Mg La Mg Mg Mg La Mg Mg Mg La Mg Mg Mg La Mg Mg Mg La Mg Mg Mg La Mg", "substrate_atoms": 200, "positions_from_the_learned_potential_A": [[-4.21, 6.71, 6.71], [-1.82, 7.5, 6.74], [-4.28, 9.04, 7.44], [-1.85, 5.18, 7.59], [-2.86, 7.62, 8.93], [-0.42, 6.64, 8.93], [-2.75, 5.13, 9.81], [-0.55, 8.85, 9.94], [-4.15, 6.49, 11.16], [-1.93, 7.47, 11.32], [-4.29, 8.99, 12.14], [-1.79, 5.27, 12.29], [-2.92, 7.62, 13.51], [-0.41, 6.64, 13.66], [-2.76, 5.11, 14.49], [-0.56, 8.84, 14.64], [-4.14, 6.49, 15.86], [-1.94, 7.46, 16.01], [-4.29, 8.99, 16.84], [-1.79, 5.27, 16.99], [-2.92, 7.62, 18.21], [-0.41, 6.64, 18.36], [-2.76, 5.11, 19.19], [-0.56, 8.84, 19.34], [-4.14, 6.49, 20.56], [-1.94, 7.46, 20.71], [-4.29, 8.99, 21.54], [-1.79, 5.27, 21.69], [-2.92, 7.62, 22.91], [-0.41, 6.64, 23.06], [-2.76, 5.1, 23.88], [-0.56, 8.86, 24.02], [-4.14, 6.47, 25.23], [-1.93, 7.45, 25.34], [-4.35, 8.98, 26.24], [-1.83, 5.24, 26.33], [-2.92, 7.54, 27.51], [-0.47, 6.58, 27.84], [-2.9, 4.97, 28.43], [-0.61, 8.91, 28.56], [-4.21, 11.41, 6.71], [-1.82, 12.2, 6.74], [-4.28, 13.74, 7.44], [-1.85, 9.88, 7.59], [-2.86, 12.32, 8.93], [-0.42, 11.34, 8.93], [-2.75, 9.84, 9.81], [-5.25, 4.15, 9.94], [-4.15, 11.19, 11.16], [-1.93, 12.17, 11.32], [-4.29, 13.69, 12.14], [-1.79, 9.97, 12.29], [-2.92, 12.32, 13.51], [-0.41, 11.34, 13.66], [-2.76, 9.82, 14.49], [-5.27, 4.14, 14.64], [-4.14, 11.19, 15.86], [-1.94, 12.17, 16.01], [-4.29, 13.69, 16.84], [-1.79, 9.97, 16.99], [-2.92, 12.32, 18.21], [-0.41, 11.34, 18.36], [-2.76, 9.82, 19.19], [-5.27, 4.14, 19.34], [-4.14, 11.19, 20.56], [-1.94, 12.17, 20.71], [-4.29, 13.69, 21.54], [-1.79, 9.97, 21.69], [-2.92, 12.32, 22.91], [-0.41, 11.34, 23.06], [-2.77, 9.82, 23.89], [-5.26, 4.13, 24.04], [-4.15, 11.21, 25.27], [-1.96, 12.19, 25.41], [-4.25, 13.66, 26.24], [-1.84, 9.96, 26.33], [-2.86, 12.23, 27.69], [-0.46, 11.43, 27.66], [-3.0, 9.84, 28.51], [-5.21, 4.31, 28.75], [0.49, 2.01, 6.71], [-6.52, 7.5, 6.74], [0.42, 4.34, 7.44], [-6.55, 5.18, 7.59], [-7.56, 7.62, 8.93], [-5.13, 6.64, 8.93], [-7.45, 5.13, 9.81], [-5.25, 8.85, 9.94], [0.55, 1.79, 11.16], [-6.64, 7.47, 11.32], [0.41, 4.29, 12.14], [-6.49, 5.27, 12.29], [-7.62, 7.62, 13.51], [-5.11, 6.64, 13.66], [-7.46, 5.11, 14.49], [-5.27, 8.84, 14.64], [0.56, 1.79, 15.86], [-6.64, 7.46, 16.01], [0.41, 4.29, 16.84], [-6.49, 5.27, 16.99], [-7.62, 7.62, 18.21], [-5.11, 6.64, 18.36], [-7.46, 5.11, 19.19], [-5.27, 8.84, 19.34], [0.56, 1.79, 20.56], [-6.64, 7.46, 20.71], [0.41, 4.29, 21.54], [-6.49, 5.27, 21.69], [-7.62, 7.62, 22.91], [-5.11, 6.64, 23.06], [-7.47, 5.12, 23.88], [-5.25, 8.85, 24.02], [0.55, 1.78, 25.25], [-6.64, 7.47, 25.33], [0.38, 4.32, 26.27], [-6.48, 5.29, 26.29], [-7.59, 7.61, 27.53], [-5.17, 6.63, 27.93], [-7.5, 5.23, 28.37], [-5.28, 8.99, 28.61], [0.49, 6.71, 6.71], [2.88, 7.5, 6.74], [0.42, 9.04, 7.44], [-6.55, 9.88, 7.59], [1.84, 7.62, 8.93], [-5.13, 11.34, 8.93], [1.95, 5.13, 9.81], [4.15, 8.85, 9.94], [0.55, 6.49, 11.16], [2.77, 7.47, 11.32], [0.41, 8.99, 12.14], [-6.49, 9.97, 12.29], [1.79, 7.62, 13.51], [-5.11, 11.34, 13.66], [1.94, 5.11, 14.49], [4.14, 8.84, 14.64], [0.56, 6.49, 15.86], [2.76, 7.46, 16.01], [0.41, 8.99, 16.84], [-6.49, 9.97, 16.99], [1.79, 7.62, 18.21], [-5.11, 11.34, 18.36], [1.94, 5.11, 19.19], [4.14, 8.84, 19.34], [0.56, 6.49, 20.56], [2.76, 7.46, 20.71], [0.41, 8.99, 21.54], [-6.49, 9.97, 21.69], [1.79, 7.62, 22.91], [-5.11, 11.34, 23.06], [1.92, 5.13, 23.89], [4.14, 8.84, 24.04], [0.53, 6.52, 25.26], [2.73, 7.52, 25.41], [0.41, 8.98, 26.24], [-6.56, 10.0, 26.29], [1.8, 7.55, 27.67], [-5.07, 11.3, 27.67], [1.82, 5.24, 28.51], [4.32, 9.17, 28.64], [0.49, 11.41, 6.71], [-1.82, 2.8, 6.74], [-4.28, 4.34, 7.44], [2.85, 9.88, 7.59], [-2.86, 2.91, 8.93], [-0.42, 1.94, 8.93], [1.95, 9.84, 9.81], [-0.55, 4.15, 9.94], [0.55, 11.19, 11.16], [-1.93, 2.77, 11.32], [-4.29, 4.29, 12.14], [2.92, 9.97, 12.29], [-2.92, 2.92, 13.51], [-0.41, 1.94, 13.66], [1.94, 9.82, 14.49], [-0.56, 4.14, 14.64], [0.56, 11.19, 15.86], [-1.94, 2.76, 16.01], [-4.29, 4.29, 16.84], [2.92, 9.97, 16.99], [-2.92, 2.92, 18.21], [-0.41, 1.94, 18.36], [1.94, 9.82, 19.19], [-0.56, 4.14, 19.34], [0.56, 11.19, 20.56], [-1.94, 2.76, 20.71], [-4.29, 4.29, 21.54], [2.92, 9.97, 21.69], [-2.92, 2.92, 22.91], [-0.41, 1.94, 23.06], [1.94, 9.82, 23.89], [-0.56, 4.13, 24.04], [0.56, 11.2, 25.27], [-1.93, 2.75, 25.41], [-4.27, 4.27, 26.27], [2.91, 9.96, 26.35], [-2.89, 2.78, 27.65], [-0.44, 2.07, 27.83], [1.76, 9.82, 28.49], [-0.55, 4.34, 28.82], [1.4, 9.23, 43.69], [-4.47, 3.36, 43.69], [-2.12, 2.18, 41.71], [-0.95, 10.41, 41.73], [-4.47, 3.36, 39.86], [1.41, 9.24, 39.86], [-0.95, 10.41, 38.03], [-2.12, 2.18, 38.03], [1.4, 9.23, 36.15], [-4.47, 3.36, 36.15], [-2.22, 2.39, 34.04], [-0.83, 10.53, 34.44], [-4.21, 4.14, 31.44], [1.51, 9.12, 32.55], [-0.69, 10.63, 30.55], [-1.79, 2.07, 30.31], [-0.95, 4.53, 43.69], [-2.12, 8.06, 43.69], [0.23, 6.89, 41.71], [-3.3, 5.7, 41.73], [-2.12, 8.06, 39.86], [-0.94, 4.53, 39.86], [-3.3, 5.71, 38.03], [0.23, 6.88, 38.03], [-0.95, 4.53, 36.15], [-2.12, 8.06, 36.15], [0.16, 6.76, 34.26], [-3.19, 5.74, 34.25], [-1.99, 8.46, 32.83], [-0.86, 4.54, 31.76], [-2.89, 7.01, 30.3], [0.43, 6.9, 30.4], [-3.3, 11.58, 43.69], [0.23, 1.01, 43.69], [-6.83, 4.54, 41.71], [3.75, 8.06, 41.73], [0.23, 1.01, 39.86], [-3.29, 11.59, 39.86], [3.75, 8.06, 38.03], [-6.83, 4.53, 38.03], [-3.3, 11.58, 36.15], [0.23, 1.01, 36.15], [-6.7, 4.53, 34.23], [3.73, 8.0, 34.4], [0.11, 0.77, 32.47], [-3.31, 11.53, 32.72], [3.66, 7.64, 30.45], [-7.17, 4.08, 30.66], [-5.65, 6.88, 43.69], [2.58, 5.71, 43.69], [-4.48, 9.24, 41.71], [1.4, 3.35, 41.73], [2.58, 5.71, 39.86], [-5.64, 6.88, 39.86], [1.4, 3.36, 38.03], [-4.47, 9.23, 38.03], [-5.65, 6.88, 36.15], [2.58, 5.71, 36.15], [-4.52, 9.22, 34.45], [1.35, 3.26, 34.27], [2.47, 5.57, 32.6], [-5.42, 6.87, 32.61], [-7.64, 7.55, 30.41], [-4.54, 9.43, 31.09]], "relaxed_positions_A": [[-4.21, 6.71, 6.71], [-1.82, 7.5, 6.74], [-4.28, 9.04, 7.44], [-1.85, 5.18, 7.59], [-2.86, 7.62, 8.93], [-0.42, 6.64, 8.93], [-2.75, 5.13, 9.81], [-0.55, 8.85, 9.94], [-4.15, 6.49, 11.16], [-1.93, 7.47, 11.32], [-4.29, 8.99, 12.14], [-1.79, 5.27, 12.29], [-2.92, 7.62, 13.51], [-0.41, 6.64, 13.66], [-2.76, 5.11, 14.49], [-0.56, 8.84, 14.64], [-4.14, 6.49, 15.86], [-1.94, 7.46, 16.01], [-4.29, 8.99, 16.84], [-1.79, 5.27, 16.99], [-2.92, 7.62, 18.21], [-0.41, 6.64, 18.36], [-2.76, 5.11, 19.19], [-0.56, 8.84, 19.34], [-4.14, 6.49, 20.56], [-1.94, 7.46, 20.71], [-4.29, 8.99, 21.54], [-1.79, 5.27, 21.69], [-2.92, 7.62, 22.91], [-0.41, 6.64, 23.06], [-2.77, 5.1, 23.9], [-0.56, 8.84, 24.03], [-4.15, 6.48, 25.23], [-1.94, 7.45, 25.36], [-4.34, 8.99, 26.26], [-1.82, 5.25, 26.36], [-2.94, 7.57, 27.52], [-0.49, 6.57, 27.89], [-2.89, 4.91, 28.51], [-0.64, 8.88, 28.62], [-4.21, 11.41, 6.71], [-1.82, 12.2, 6.74], [-4.28, 13.74, 7.44], [-1.85, 9.88, 7.59], [-2.86, 12.32, 8.93], [-0.42, 11.34, 8.93], [-2.75, 9.84, 9.81], [-5.25, 4.15, 9.94], [-4.15, 11.19, 11.16], [-1.93, 12.17, 11.32], [-4.29, 13.69, 12.14], [-1.79, 9.97, 12.29], [-2.92, 12.32, 13.51], [-0.41, 11.34, 13.66], [-2.76, 9.82, 14.49], [-5.27, 4.14, 14.64], [-4.14, 11.19, 15.86], [-1.94, 12.17, 16.01], [-4.29, 13.69, 16.84], [-1.79, 9.97, 16.99], [-2.92, 12.32, 18.21], [-0.41, 11.34, 18.36], [-2.76, 9.82, 19.19], [-5.27, 4.14, 19.34], [-4.14, 11.19, 20.56], [-1.94, 12.17, 20.71], [-4.29, 13.69, 21.54], [-1.79, 9.97, 21.69], [-2.92, 12.32, 22.91], [-0.41, 11.34, 23.06], [-2.76, 9.82, 23.9], [-5.26, 4.12, 24.03], [-4.14, 11.2, 25.25], [-1.95, 12.18, 25.42], [-4.23, 13.68, 26.23], [-1.81, 9.95, 26.34], [-2.86, 12.23, 27.64], [-0.46, 11.43, 27.69], [-3.05, 9.87, 28.54], [-5.21, 4.28, 28.79], [0.49, 2.01, 6.71], [-6.52, 7.5, 6.74], [0.42, 4.34, 7.44], [-6.55, 5.18, 7.59], [-7.56, 7.62, 8.93], [-5.13, 6.64, 8.93], [-7.45, 5.13, 9.81], [-5.25, 8.85, 9.94], [0.55, 1.79, 11.16], [-6.64, 7.47, 11.32], [0.41, 4.29, 12.14], [-6.49, 5.27, 12.29], [-7.62, 7.62, 13.51], [-5.11, 6.64, 13.66], [-7.46, 5.11, 14.49], [-5.27, 8.84, 14.64], [0.56, 1.79, 15.86], [-6.64, 7.46, 16.01], [0.41, 4.29, 16.84], [-6.49, 5.27, 16.99], [-7.62, 7.62, 18.21], [-5.11, 6.64, 18.36], [-7.46, 5.11, 19.19], [-5.27, 8.84, 19.34], [0.56, 1.79, 20.56], [-6.64, 7.46, 20.71], [0.41, 4.29, 21.54], [-6.49, 5.27, 21.69], [-7.62, 7.62, 22.91], [-5.11, 6.64, 23.06], [-7.45, 5.11, 23.9], [-5.26, 8.85, 24.02], [0.55, 1.78, 25.24], [-6.63, 7.46, 25.36], [0.39, 4.3, 26.27], [-6.47, 5.27, 26.32], [-7.59, 7.58, 27.53], [-5.17, 6.62, 27.93], [-7.53, 5.18, 28.42], [-5.33, 8.98, 28.66], [0.49, 6.71, 6.71], [2.88, 7.5, 6.74], [0.42, 9.04, 7.44], [-6.55, 9.88, 7.59], [1.84, 7.62, 8.93], [-5.13, 11.34, 8.93], [1.95, 5.13, 9.81], [4.15, 8.85, 9.94], [0.55, 6.49, 11.16], [2.77, 7.47, 11.32], [0.41, 8.99, 12.14], [-6.49, 9.97, 12.29], [1.79, 7.62, 13.51], [-5.11, 11.34, 13.66], [1.94, 5.11, 14.49], [4.14, 8.84, 14.64], [0.56, 6.49, 15.86], [2.76, 7.46, 16.01], [0.41, 8.99, 16.84], [-6.49, 9.97, 16.99], [1.79, 7.62, 18.21], [-5.11, 11.34, 18.36], [1.94, 5.11, 19.19], [4.14, 8.84, 19.34], [0.56, 6.49, 20.56], [2.76, 7.46, 20.71], [0.41, 8.99, 21.54], [-6.49, 9.97, 21.69], [1.79, 7.62, 22.91], [-5.11, 11.34, 23.06], [1.93, 5.12, 23.9], [4.14, 8.83, 24.03], [0.53, 6.5, 25.25], [2.72, 7.52, 25.43], [0.43, 8.99, 26.25], [-6.53, 10.0, 26.3], [1.76, 7.54, 27.66], [-5.09, 11.31, 27.75], [1.8, 5.22, 28.49], [4.27, 9.02, 28.6], [0.49, 11.41, 6.71], [-1.82, 2.8, 6.74], [-4.28, 4.34, 7.44], [2.85, 9.88, 7.59], [-2.86, 2.91, 8.93], [-0.42, 1.94, 8.93], [1.95, 9.84, 9.81], [-0.55, 4.15, 9.94], [0.55, 11.19, 11.16], [-1.93, 2.77, 11.32], [-4.29, 4.29, 12.14], [2.92, 9.97, 12.29], [-2.92, 2.92, 13.51], [-0.41, 1.94, 13.66], [1.94, 9.82, 14.49], [-0.56, 4.14, 14.64], [0.56, 11.19, 15.86], [-1.94, 2.76, 16.01], [-4.29, 4.29, 16.84], [2.92, 9.97, 16.99], [-2.92, 2.92, 18.21], [-0.41, 1.94, 18.36], [1.94, 9.82, 19.19], [-0.56, 4.14, 19.34], [0.56, 11.19, 20.56], [-1.94, 2.76, 20.71], [-4.29, 4.29, 21.54], [2.92, 9.97, 21.69], [-2.92, 2.92, 22.91], [-0.41, 1.94, 23.06], [1.94, 9.82, 23.9], [-0.57, 4.13, 24.04], [0.55, 11.2, 25.26], [-1.94, 2.76, 25.42], [-4.26, 4.28, 26.28], [2.91, 9.95, 26.33], [-2.88, 2.75, 27.64], [-0.41, 2.01, 27.85], [1.81, 9.8, 28.51], [-0.55, 4.29, 28.84], [1.42, 9.24, 43.88], [-4.46, 3.37, 43.88], [-2.11, 2.2, 41.9], [-0.93, 10.42, 41.92], [-4.46, 3.37, 40.05], [1.43, 9.25, 40.05], [-0.93, 10.42, 38.22], [-2.11, 2.19, 38.22], [1.42, 9.24, 36.34], [-4.46, 3.37, 36.34], [-2.18, 2.31, 34.24], [-0.84, 10.53, 34.57], [-4.16, 4.09, 31.59], [1.46, 9.14, 32.67], [-0.72, 10.57, 30.57], [-1.77, 2.13, 30.35], [-0.93, 4.54, 43.88], [-2.11, 8.08, 43.88], [0.24, 6.9, 41.9], [-3.28, 5.72, 41.92], [-2.1, 8.07, 40.05], [-0.92, 4.55, 40.05], [-3.28, 5.72, 38.22], [0.24, 6.89, 38.22], [-0.93, 4.54, 36.34], [-2.11, 8.07, 36.34], [0.23, 6.82, 34.45], [-3.19, 5.73, 34.41], [-2.0, 8.37, 32.92], [-0.88, 4.57, 31.92], [-2.96, 7.06, 30.29], [0.42, 6.85, 30.45], [-3.28, 11.6, 43.88], [0.24, 1.02, 43.88], [-6.81, 4.55, 41.9], [3.77, 8.07, 41.92], [0.25, 1.02, 40.05], [-3.27, 11.6, 40.05], [3.77, 8.07, 38.22], [-6.81, 4.54, 38.22], [-3.28, 11.6, 36.34], [0.24, 1.02, 36.34], [-6.73, 4.52, 34.41], [3.75, 8.04, 34.54], [0.2, 0.88, 32.64], [-3.26, 11.52, 32.79], [3.67, 7.82, 30.62], [-7.05, 4.16, 30.8], [-5.63, 6.89, 43.88], [2.59, 5.72, 43.88], [-4.46, 9.25, 41.9], [1.42, 3.37, 41.92], [2.6, 5.72, 40.05], [-5.63, 6.9, 40.05], [1.42, 3.37, 38.22], [-4.46, 9.24, 38.22], [-5.63, 6.89, 36.34], [2.59, 5.72, 36.34], [-4.51, 9.24, 34.54], [1.37, 3.3, 34.43], [2.46, 5.61, 32.68], [-5.45, 6.86, 32.72], [-7.63, 7.61, 30.46], [-4.6, 9.48, 31.14]], "largest_force_eV_per_A": 0.065}, "notes_on_the_results": {"warnings": ["Alone, the slab of RuSi has states deep in its gap, as a face that isn't fully reconstructed does. Its bare levels, the dipole and the work may therefore be far from a real surface's, and so may the line-up where the crystals hardly bond.", "The Fermi level has reached r²SCAN's own valence band, whose carriers hold it back, so the barriers are less sure. The edges are read just behind the relaxed atoms.", "The joined cell has rearranged, moving an atom of La in LaMg₃ by 1.4 Å, and another search could end elsewhere."]}, "run_times": ["structure search with the learned potential PET-MAD and D3 (264 atoms): 639 s on 16 vCPUs (AMD EPYC).", "r²SCAN+rVV10 potentials and edges of a bulk crystal in our DFT code (8 atoms): 6 s on 16 vCPUs (AMD EPYC).", "HSE06 band edges of a bulk crystal in our DFT code (8 atoms): 9 s on 16 vCPUs (AMD EPYC).", "r²SCAN+rVV10 relaxation of a slab in our DFT code, 5 runs (64 to 264 atoms): 51 to 1,708 s each on 16 vCPUs (Intel Xeon).", "r²SCAN+rVV10 single point of a slab in our DFT code, 3 runs (200 to 264 atoms): 344 to 586 s each on 60 vCPUs (AMD EPYC, Intel Xeon).", "r²SCAN+rVV10 single point of a slab in our DFT code, 2 runs (64 atoms): 79 to 104 s each on 16 vCPUs (Intel Xeon)."]}